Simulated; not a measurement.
{"formula": "FrCuO", "space_group": "Cmcm", "property": "effective masses", "method": {"name": "r²SCAN+rVV10 without spin–orbit coupling or phonons, as the bare bands' conductivity masses, averaged over each edge's carriers at 300 K", "program": "The DFT code and BoltzTraP2 26.3.1"}, "notes": ["A carrier's mass is the harmonic mean over directions.", "The distance to the next band is the least at one k-point, among the states within 0.1 eV of the edge.", "Coordinates of k are in the reciprocal axes of the conventional cell.", "The remaining notes are on the crystal's structure and ground state.", "Nearly all the compounds of Fr from which the hull is built are copies of like elements' compounds, so a missing competing phase is likelier than usual.", "r²SCAN+rVV10 puts Cu's and Ag's filled d levels too high, so such a compound's gap is typically 0.8 to 1.5 eV too narrow, and can close."], "caution": "Some of these results are doubtful; see the notes after them.", "values": {"electron_mass_mₑ": 0.6, "electron_masses_by_direction_mₑ": {"along c": 0.32, "along b": 0.64, "along a": 3.6}, "electron_density_of_states_mass_mₑ": 1.4, "effective_density_of_conduction_states_at_300_K_per_cm3": 4.3e+19, "conduction_bottom_at": "near k = (0, 0.23, 0)", "distance_to_the_next_conduction_band_eV": 0.19, "hole_mass_mₑ": 0.81, "hole_masses_by_direction_mₑ": {"along c": 0.29, "along b": 6.4, "along a": 8.0}, "hole_density_of_states_mass_mₑ": 2.1, "effective_density_of_valence_states_at_300_K_per_cm3": 7.7e+19, "valence_top_at": "Γ", "distance_to_the_next_valence_band_eV": 0.23}, "structure": {"cell": {"a": 6.145, "b": 10.33, "c": 4.941}, "sites": [["Fr", "4c", 0, 0.3207, 0.25], ["Cu", "4a", 0, 0, 0], ["O", "4c", 0, 0.8715, 0.25]], "relaxed_in": "r²SCAN+rVV10", "starting_structure": "a guess, made by putting other elements into another crystal's structure, with its cell estimated from like compounds, by learned potentials and a fit to DFT's volumes"}, "ground_state": {"method": "r²SCAN+rVV10", "program": "dft", "energy_above_hull_meV_per_atom": 0, "magnetic_order": "none"}, "notes_on_the_results": {"notes": ["The gap of these bands, 0.97 eV, is well under HSE06's with spin–orbit coupling, 1.91, so a light band's mass is probably too light."], "on_the_method": {"known_error": "These bands' gap is far from HSE06's, which our tests don't cover, and a light band's mass can then be off by a factor of two or more."}}, "run_times": {"this_property": ["r²SCAN+rVV10 single point with band energies (6 atoms, 72 k-points, bands at 68 k-points): 57 s on 4 vCPUs (Intel Xeon).", "r²SCAN+rVV10 single point with band energies, 5 runs (6 atoms, 72 k-points): from 10 s (bands at 252 k-points) to 25 s (bands at 320 k-points) on 16 vCPUs (Intel Xeon), summing to 82 s.", "BoltzTraP2, band interpolation and Boltzmann transport (6 atoms, 4 bands, 696 irreducible k-points): 32 s on 4 vCPUs (AMD EPYC).", "Together these used 28 vCPU-minutes."]}}